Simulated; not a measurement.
{"formula": "Fr2TiS3", "space_group": "Cmcm", "property": "orbital make-up of the electronic states", "method": {"name": "r²SCAN+rVV10, with Löwdin's projections of the states", "program": "our DFT code", "known_error": "In our tests on 61 crystals, our DFT code and VASP agreed within 0.05 eV on a centre and 1 point on a share nine times in ten, but another choice of orbitals often changes a share by 10 to 60% of itself, and typically moves a centre by 0.1 eV, or by 0.3 for an early metal's d and 0.7 for a metal's p."}, "notes": ["Our DFT code projects the states on free atoms' orbitals, made orthogonal by Löwdin's method, and our own script averages over energy, so counts and shares are approximate.", "A shell's centre is the mean energy of the middle 80% of its filled states, over all its element's atoms, and its marks are the means around their 10% and 90% points. Its count includes its share of the bonds, so a formally empty shell has one too.", "Energies are from the valence-band top, and states are counted down to −17 eV. A shell may have gaps between its marks, so its centre is a mean and needn't be a level. Weight in a distant band can pull a mark far out, and the centre too.", "The shares of the highest filled and the lowest empty state are means over any states that are degenerate with them. Those within 0.3 eV can differ, since a flatter band nearby can outweigh that state.", "The rest of the states lies in shells that aren't named, such as most elements' outer s, or in no orbital, as between the atoms. Most metals' empty p shells aren't projected on, so their neighbours' counts and shares take in part of that weight.", "The values leave out spin–orbit coupling.", "The remaining notes are on the crystal's structure and ground state.", "Nearly all the compounds of Fr from which the hull is built are copies of like elements' compounds, so a missing competing phase is likelier than usual.", "The gap in r²SCAN+rVV10 is typically 20 to 30% too narrow, by our tests."], "values": {"filled_shells": {"Ti 3d": {"electrons_per_atom": 2.6, "centre_eV": null, "lower_mark_eV": null, "upper_mark_eV": -1.1}, "S 3p": {"electrons_per_atom": 4.9, "centre_eV": -1.74, "lower_mark_eV": -3.2, "upper_mark_eV": -0.5}}, "shares_within_0.3_eV_of_the_valence_band_top_percent": {"S 3p": 88, "Ti 3d": 8, "the rest": 3}, "shares_within_0.3_eV_of_the_conduction_band_bottom_percent": {"Ti 3d": 81, "S 3p": 10, "the rest": 10}, "shares_of_the_highest_filled_state_percent": {"S 3p": 92, "Ti 3d": 5, "the rest": 3}, "shares_of_the_lowest_empty_state_percent": {"Ti 3d": 82, "S 3p": 6, "the rest": 12}}, "structure": {"cell": {"a": 12.781, "b": 9.149, "c": 6.544}, "sites": [["Fr", "8g", 0.1561, 0.1589, 0.25], ["Ti", "4c", 0, 0.5773, 0.25], ["S", "4c", 0, 0.8212, 0.25], ["S", "8e", 0.3744, 0, 0]], "relaxed_in": "r²SCAN+rVV10", "starting_structure": "a guess, made by putting other elements into another crystal's structure, with its cell estimated from like compounds, by learned potentials and a fit to DFT's volumes"}, "ground_state": {"method": "r²SCAN+rVV10", "program": "our DFT code", "energy_above_hull_meV_per_atom": 0, "magnetic_order": "none"}, "notes_on_the_results": {"notes": ["Part of Ti 3d lies far down, among the s bands, which pull its lower mark down to −6.7 eV, and can pull its centre too, which comes out at −2.14 eV, so neither is given as a value."]}, "run_times": {"this_property": ["Our DFT code, r²SCAN+rVV10 single point with density of states (12 atoms, 4×4×4 k-mesh, 576-point k-mesh for the density of states): 46 s on 16 vCPUs (Intel Xeon)."]}}